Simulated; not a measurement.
{"material": "P6/mmm YSi₂(10-10) on I4₁/amd ZrSiO₄(100)", "family": "metals on semiconductors and insulators", "design": {"substrate": "ZrSiO4", "film": "YSi2 P6/mmm", "fit": 1}, "method": "One abrupt interface between two stoichiometric slabs in vacuum, at 0 K, with the film strained to the substrate. Indices are on the axes of each space group's standard setting. Each crystal was relaxed beforehand in r²SCAN+rVV10 in VASP. The learned potential PET-MAD ranked its faces and endings, and with D3 chose the arrangement, and but for magnetic metals and some other magnets set the film's thinning and inner displacements and each slab's far face, which DFT holds as they are. r²SCAN+rVV10 in our DFT code (PAW, 480 eV, dipole correction) relaxed up to 6 Å on each side of the interface, and the same atoms of each slab alone, for up to three pairs of endings. The values are those of the pair with the highest work of separation less the cost of its two cuts, which is the potential's less what the bare slabs gain in DFT. Band edges are those of the unstrained bulk crystals in HSE06, plus any spin–orbit shift from r²SCAN in VASP, lined up by the atoms' potentials in each slab's middle, and followed to the interface along any field there.", "check_against_measurements": {"summary": "The barriers were compared with published measurements on 249 pairs, whatever face was measured and with a pair's two barriers related by its measured gap, and were 0.45 eV off for electrons and 0.53 for holes (root mean square), with the largest misses on wide gaps. Their differences between two substrates under one metal beat predicting none, though for electrons only narrowly without the gaps of over 5 eV, but those between two metals on one substrate didn't: they were 0.44 eV off against 0.38, though 70% of those measured at 0.2 eV or more had the right sign. The works were compared with those of 62 pairs, mostly from liquid drops on ceramics or glass and then raised by 28% (the median by which the solid metals' calculated surface energies exceed their liquids' measured surface tensions), and were 0.76 J/m² too high on average, most of all on nitrides, SiC and diamond, and their differences were worse than predicting none (1.04 against 0.54 J/m²). The dipole is unchecked. Where two metals' barriers were calculated to differ by 0.65 eV or more, the measured difference was typically a third of that, so a ranking of metals is the calculation's, and may not hold in real contacts. The 25 electron barriers that were calculated at 0.6 eV or less, with 1.5 eV or more for holes, were 0.5 eV too low on average. About a fifth of the library was added after this comparison: most of its magnets, ordered alloys and semimetals, every crystal of over 24 atoms, and those with Pr, Nd or a noble gas. Eleven electron barriers with those metals, seven of them Cr's, were then 0.77 eV off, or 0.43 without Cr on BN, which was 2.2 eV too low. Three more were stopped unfinished.", "properties": {"electron barrier": {"bar": "missed, with an error in a change of substrate of 0.63 eV, against a bar of 0.40 and 1.31 for predicting no change", "least_change_taken_as_resolved": "0.65 eV"}, "hole barrier": {"bar": "missed, with an error in a change of substrate of 0.80 eV, against a bar of 0.40 and 1.71 for predicting no change", "least_change_taken_as_resolved": "0.8 eV"}}, "failed": {"a barrier's change between two metals on one substrate": "an error of 0.44 eV, against a bar of 0.40 and 0.38 for predicting no change", "work of separation": "an error in a change of 1.04 J/m², against a bar of 0.45 and 0.54 for predicting no change"}}, "known_limit": "Against measurements of liquid metals on crystals with a gap, this method's works of separation did worse than predicting no change. They are those of ideal, clean faces, and can be many times the measured ones, above all on diamond, SiC and nitrides.", "warnings": ["Nothing tests how far the two crystals would react in time, or whether this interface could be grown. Other faces, endings or oxygen contents can give very different values."], "substrate": {"formula": "ZrSiO4", "space_group": "I4_1/amd", "lattice_lengths_A": [6.605, 6.605, 5.99], "face": "(100)", "cells_in_the_ending": 1, "outer_planes_before_relaxing": "O₂, Zr₂Si₂O₄ at 1.2 Å, O₂ at 2.4 Å", "on_the_relaxed_bare_face": "each element's outermost atom lies at a depth of 0.0 Å for O, 1.1 Å for Si and 1.2 Å for Zr", "hse06_gap_eV": 6.49, "r2scan_rvv10_gap_without_spin_orbit_coupling_eV": 5.27, "spin_orbit_coupling_included": true, "bare_ionisation_energy_eV": 9.01, "bare_electron_affinity_eV": 2.52}, "film": {"formula": "YSi2", "space_group": "P6/mmm", "lattice_lengths_A": [4.067, 4.067, 3.975], "face": "(10-10)", "cells_in_the_ending": 1, "outer_planes_before_relaxing": "Si, Y at 1.2 Å, Si at 2.3 Å", "on_the_relaxed_bare_face": "each element's outermost atom lies at a depth of 0.0 Å for Si and 1.1 Å for Y", "note": "The lattice lengths are the unstrained crystal's, and the bare levels the strained film's.", "bare_work_function_eV": 4.61}, "fit": "5 cells of YSi₂(10-10) on 2 of ZrSiO₄(100), with [2-423] along [01-1], in 79.1 Å² and 204 atoms; the film is strained by +3.0% and −5.0% in the plane and +0.4% along its normal", "values": {"electron_barrier_eV": 1.43, "hole_barrier_eV": 5.05, "work_of_separation_J_per_m2": 0.63, "shortest_distance_across_A": 1.83, "interface_dipole_eV": 0.66}, "standard_errors": {}, "definitions": {"electron_barrier_eV": "The substrate's conduction edge less the Fermi level.", "hole_barrier_eV": "The Fermi level less the substrate's valence edge.", "work_of_separation_J_per_m2": "The energy to part the interface into two relaxed slabs, with the film still strained.", "shortest_distance_across_A": "The shortest distance between an atom of the substrate and one of the film.", "interface_dipole_eV": "How far joining raises the film's levels against the substrate's, from where a common vacuum level puts them."}, "search": ["the learned potential PET-MAD, with D3's dispersion, relaxed 32 placings, and has a work of separation of 0.84 J/m² for this one", "ZrSiO₄ ends, before relaxing and in one cell of its face, in O₂, Zr₂Si₂O₄ at 1.2 Å, O₂ at 2.4 Å", "YSi₂ ends, before relaxing and in one cell of its face, in Si, Y at 1.2 Å, Si at 2.3 Å"], "other_endings": [], "bonding": "shortest distance across 1.83 Å (Si–O, the film's atom first); contacts within 1.17 times their covalent radii and 0.7 Å of both atoms' shortest: Si–O 2.5 per nm² at 1.83 Å, Y–O 2.5 per nm² at 2.35 Å, Si–Zr 2.5 per nm² at 3.25 Å", "structure": {"cell_A": [[5.99, 6.605, 0.0], [-5.99, 6.605, 0.0], [0.0, 0.0, 48.0]], "symbols": "O O Zr Zr Si Si O O O O O O O O Zr Zr Si Si O O O O O O O O Zr Zr Si Si O O O O O O O O Zr Zr Si Si O O O O O O O O Zr Zr Si Si O O O O O O O O Zr Zr Si Si O O O O O O O O Zr Zr Si Si O O O O O O O O Zr Zr Si Si O O O O O O O O Zr Zr Si Si O O O O O O O O Zr Zr Si Si O O O O O O O O Zr Zr Si Si O O O O O O O O Zr Zr Si Si O O O O O O Si Y Si Si Y Si Si Y Si Si Y Si Si Y Si Si Y Si Si Y Si Si Y Si Si Y Si Si Y Si Si Y Si Si Y Si Si Y Si Si Y Si Si Y Si Si Y Si Si Y Si Si Y Si Si Y Si Si Y Si", "substrate_atoms": 144, "positions_from_the_learned_potential_A": [[-1.24, 9.91, 7.28], [-0.26, 6.6, 7.28], [-4.56, 6.6, 8.5], [-2.92, 9.91, 8.5], [-0.03, 3.3, 8.34], [-1.47, 6.6, 8.34], [1.11, 2.11, 8.32], [-2.6, 7.79, 8.32], [1.11, 4.49, 8.32], [3.39, 5.41, 8.32], [-0.49, 6.6, 9.68], [-1.01, 9.91, 9.68], [-4.09, 6.6, 10.53], [2.59, 3.3, 10.53], [-1.48, 9.91, 11.75], [5.97, 6.61, 11.75], [-3.0, 6.6, 11.75], [1.51, 3.3, 11.75], [4.06, 5.38, 11.76], [0.44, 4.52, 11.76], [-1.93, 7.83, 11.75], [0.44, 2.08, 11.76], [2.57, 3.3, 12.97], [-4.07, 6.61, 12.97], [-1.07, 9.91, 13.84], [-0.42, 6.61, 13.84], [-4.49, 6.61, 15.05], [2.99, 3.3, 15.05], [0.0, 3.3, 15.05], [-1.5, 6.61, 15.05], [1.07, 2.08, 15.05], [-2.57, 7.82, 15.05], [1.07, 4.52, 15.05], [3.42, 5.39, 15.05], [-0.42, 6.61, 16.27], [-1.07, 9.91, 16.27], [-4.07, 6.61, 17.14], [2.57, 3.3, 17.14], [-1.5, 9.91, 18.36], [0.0, 0.0, 18.36], [-2.99, 6.61, 18.36], [1.5, 3.3, 18.36], [4.07, 5.39, 18.36], [0.42, 4.52, 18.36], [-1.92, 7.82, 18.36], [0.42, 2.08, 18.36], [2.57, 3.3, 19.58], [-4.07, 6.61, 19.58], [-1.07, 9.91, 20.44], [-0.42, 6.61, 20.44], [-4.49, 6.61, 21.62], [2.99, 3.31, 21.62], [0.01, 3.31, 21.63], [-1.51, 6.6, 21.63], [1.07, 2.09, 21.67], [-2.57, 7.82, 21.67], [1.07, 4.53, 21.68], [3.43, 5.39, 21.68], [-0.43, 6.61, 22.87], [-1.07, 9.88, 22.89], [-4.06, 6.59, 23.75], [2.56, 3.32, 23.75], [-1.52, 9.93, 24.94], [-5.96, 6.59, 24.94], [-3.02, 6.59, 25.01], [1.52, 3.32, 25.01], [4.07, 5.41, 24.91], [0.4, 4.52, 25.0], [-1.93, 7.81, 24.96], [0.44, 2.1, 24.96], [2.65, 3.37, 26.18], [1.82, 6.58, 26.1], [-1.24, 3.3, 7.28], [5.73, 6.6, 7.28], [1.43, 6.6, 8.5], [-2.92, 3.3, 8.5], [-0.03, 9.91, 8.34], [4.52, 6.6, 8.34], [1.11, 8.72, 8.32], [3.39, 7.79, 8.32], [1.11, 11.1, 8.32], [-2.6, 5.41, 8.32], [5.5, 6.6, 9.68], [-1.01, 3.3, 9.68], [1.9, 6.6, 10.53], [2.59, 9.91, 10.53], [-1.48, 3.3, 11.75], [-0.02, 6.61, 11.75], [2.99, 6.6, 11.75], [1.51, 9.91, 11.75], [-1.93, 5.38, 11.76], [0.44, 11.13, 11.76], [4.06, 7.83, 11.75], [0.44, 8.69, 11.76], [2.57, 9.91, 12.97], [1.92, 6.61, 12.97], [-1.07, 3.3, 13.84], [5.57, 6.61, 13.84], [1.5, 6.61, 15.05], [-2.99, 3.3, 15.05], [0.0, 9.91, 15.05], [4.49, 6.61, 15.05], [1.07, 8.69, 15.05], [3.42, 7.82, 15.05], [1.07, 11.13, 15.05], [-2.57, 5.39, 15.05], [5.57, 6.61, 16.27], [-1.07, 3.3, 16.27], [1.92, 6.61, 17.14], [2.57, 9.91, 17.14], [-1.5, 3.3, 18.36], [0.0, 6.61, 18.36], [2.99, 6.61, 18.36], [1.5, 9.91, 18.36], [-1.92, 5.39, 18.36], [0.42, 11.13, 18.36], [4.07, 7.82, 18.36], [0.42, 8.69, 18.36], [2.57, 9.91, 19.58], [1.92, 6.61, 19.58], [-1.07, 3.3, 20.44], [5.57, 6.61, 20.44], [1.51, 6.61, 21.6], [2.98, 9.91, 21.6], [-0.01, 9.91, 21.65], [4.5, 6.61, 21.65], [1.06, 8.69, 21.66], [3.43, 7.83, 21.66], [1.06, 11.13, 21.68], [-2.57, 5.38, 21.67], [5.57, 6.63, 22.89], [-1.07, 3.31, 22.87], [1.93, 6.67, 23.72], [2.56, 9.85, 23.72], [-1.47, 3.29, 24.86], [-0.03, 6.62, 24.86], [2.99, 6.62, 24.95], [1.5, 9.9, 24.95], [-1.9, 5.4, 25.0], [0.42, 11.1, 24.91], [4.09, 7.81, 25.09], [0.4, 8.71, 25.09], [2.67, 9.93, 26.1], [-4.14, 6.55, 26.18], [1.05, 4.29, 40.72], [3.44, 5.61, 39.64], [2.24, 8.25, 38.43], [1.65, 6.27, 37.25], [4.04, 7.6, 36.04], [1.64, 6.27, 34.92], [1.05, 4.29, 33.75], [3.45, 5.62, 32.61], [2.25, 8.26, 31.46], [1.65, 6.25, 30.32], [3.98, 7.55, 29.18], [1.64, 6.31, 27.91], [-0.15, 0.32, 40.72], [-3.74, 8.25, 39.64], [1.05, 4.29, 38.43], [0.45, 2.3, 37.25], [2.84, 3.63, 36.04], [0.45, 2.31, 34.92], [-0.15, 0.33, 33.75], [-3.75, 8.26, 32.61], [1.1, 4.24, 31.4], [0.51, 2.27, 30.17], [2.79, 3.55, 28.49], [0.14, 2.38, 27.91], [-1.35, 9.57, 40.72], [1.05, 10.89, 39.64], [-0.15, 0.32, 38.43], [-0.75, 11.55, 37.25], [-4.34, 6.27, 36.04], [-0.75, 11.56, 34.92], [-1.35, 9.58, 33.75], [1.04, 10.9, 32.61], [-0.09, 0.28, 31.36], [-0.75, 11.56, 30.12], [-4.28, 6.35, 28.5], [-0.75, 11.56, 27.8], [-2.55, 5.61, 40.72], [-0.15, 6.93, 39.64], [-1.35, 9.57, 38.43], [-1.95, 7.59, 37.25], [0.45, 8.92, 36.04], [-1.95, 7.59, 34.92], [-2.55, 5.61, 33.75], [-0.17, 6.95, 32.61], [-1.41, 9.63, 31.36], [-2.01, 7.64, 30.17], [0.52, 8.96, 29.18], [-1.63, 7.52, 27.91], [2.25, 8.25, 40.72], [-1.35, 2.97, 39.64], [-2.55, 5.61, 38.43], [-3.14, 3.63, 37.25], [-0.75, 4.95, 36.04], [-3.15, 3.63, 34.92], [2.25, 8.26, 33.75], [-1.33, 2.97, 32.61], [-2.6, 5.67, 31.4], [-3.14, 3.66, 30.31], [-0.75, 4.95, 29.15], [-3.14, 3.59, 27.9]], "relaxed_positions_A": [[-1.24, 9.91, 7.28], [-0.26, 6.6, 7.28], [-4.56, 6.6, 8.5], [-2.92, 9.91, 8.5], [-0.03, 3.3, 8.34], [-1.47, 6.6, 8.34], [1.11, 2.11, 8.32], [-2.6, 7.79, 8.32], [1.11, 4.49, 8.32], [3.39, 5.41, 8.32], [-0.49, 6.6, 9.68], [-1.01, 9.91, 9.68], [-4.09, 6.6, 10.53], [2.59, 3.3, 10.53], [-1.48, 9.91, 11.75], [5.97, 6.61, 11.75], [-3.0, 6.6, 11.75], [1.51, 3.3, 11.75], [4.06, 5.38, 11.76], [0.44, 4.52, 11.76], [-1.93, 7.83, 11.75], [0.44, 2.08, 11.76], [2.57, 3.3, 12.97], [-4.07, 6.61, 12.97], [-1.07, 9.91, 13.84], [-0.42, 6.61, 13.84], [-4.49, 6.61, 15.05], [2.99, 3.3, 15.05], [0.0, 3.3, 15.05], [-1.5, 6.61, 15.05], [1.07, 2.08, 15.05], [-2.57, 7.82, 15.05], [1.07, 4.52, 15.05], [3.42, 5.39, 15.05], [-0.42, 6.61, 16.27], [-1.07, 9.91, 16.27], [-4.07, 6.61, 17.14], [2.57, 3.3, 17.14], [-1.5, 9.91, 18.36], [0.0, 0.0, 18.36], [-2.99, 6.61, 18.36], [1.5, 3.3, 18.36], [4.07, 5.39, 18.36], [0.42, 4.52, 18.36], [-1.92, 7.82, 18.36], [0.42, 2.08, 18.36], [2.57, 3.3, 19.58], [-4.07, 6.61, 19.58], [-1.07, 9.91, 20.44], [-0.42, 6.61, 20.44], [-4.49, 6.61, 21.67], [3.0, 3.3, 21.67], [0.01, 3.31, 21.65], [-1.5, 6.6, 21.65], [1.07, 2.09, 21.66], [-2.57, 7.82, 21.66], [1.07, 4.53, 21.66], [3.43, 5.39, 21.66], [-0.42, 6.6, 22.87], [-1.09, 9.89, 22.89], [-4.06, 6.58, 23.75], [2.56, 3.33, 23.75], [-1.53, 9.93, 25.0], [-5.96, 6.58, 25.0], [-3.02, 6.59, 25.01], [1.52, 3.32, 25.01], [4.07, 5.41, 24.86], [0.4, 4.52, 25.0], [-1.94, 7.81, 24.91], [0.44, 2.1, 24.91], [2.65, 3.37, 26.17], [1.84, 6.6, 26.09], [-1.24, 3.3, 7.28], [5.73, 6.6, 7.28], [1.43, 6.6, 8.5], [-2.92, 3.3, 8.5], [-0.03, 9.91, 8.34], [4.52, 6.6, 8.34], [1.11, 8.72, 8.32], [3.39, 7.79, 8.32], [1.11, 11.1, 8.32], [-2.6, 5.41, 8.32], [5.5, 6.6, 9.68], [-1.01, 3.3, 9.68], [1.9, 6.6, 10.53], [2.59, 9.91, 10.53], [-1.48, 3.3, 11.75], [-0.02, 6.61, 11.75], [2.99, 6.6, 11.75], [1.51, 9.91, 11.75], [-1.93, 5.38, 11.76], [0.44, 11.13, 11.76], [4.06, 7.83, 11.75], [0.44, 8.69, 11.76], [2.57, 9.91, 12.97], [1.92, 6.61, 12.97], [-1.07, 3.3, 13.84], [5.57, 6.61, 13.84], [1.5, 6.61, 15.05], [-2.99, 3.3, 15.05], [0.0, 9.91, 15.05], [4.49, 6.61, 15.05], [1.07, 8.69, 15.05], [3.42, 7.82, 15.05], [1.07, 11.13, 15.05], [-2.57, 5.39, 15.05], [5.57, 6.61, 16.27], [-1.07, 3.3, 16.27], [1.92, 6.61, 17.14], [2.57, 9.91, 17.14], [-1.5, 3.3, 18.36], [0.0, 6.61, 18.36], [2.99, 6.61, 18.36], [1.5, 9.91, 18.36], [-1.92, 5.39, 18.36], [0.42, 11.13, 18.36], [4.07, 7.82, 18.36], [0.42, 8.69, 18.36], [2.57, 9.91, 19.58], [1.92, 6.61, 19.58], [-1.07, 3.3, 20.44], [5.57, 6.61, 20.44], [1.51, 6.61, 21.64], [2.98, 9.9, 21.64], [-0.01, 9.91, 21.67], [4.5, 6.61, 21.67], [1.06, 8.69, 21.65], [3.43, 7.83, 21.65], [1.07, 11.12, 21.66], [-2.57, 5.38, 21.66], [5.58, 6.63, 22.89], [-1.08, 3.31, 22.87], [1.93, 6.67, 23.72], [2.57, 9.84, 23.72], [-1.47, 3.29, 24.91], [-0.03, 6.62, 24.91], [3.0, 6.62, 24.94], [1.49, 9.89, 24.94], [-1.9, 5.39, 25.0], [0.43, 11.1, 24.86], [4.1, 7.82, 25.06], [0.39, 8.7, 25.06], [2.66, 9.91, 26.09], [-4.15, 6.54, 26.17], [1.05, 4.29, 40.64], [3.45, 5.61, 39.56], [2.24, 8.25, 38.35], [1.65, 6.27, 37.17], [4.04, 7.6, 35.96], [1.65, 6.27, 34.83], [1.05, 4.29, 33.67], [3.45, 5.58, 32.52], [2.25, 8.26, 31.38], [1.64, 6.22, 30.26], [3.96, 7.56, 29.14], [1.64, 6.32, 27.88], [-0.15, 0.32, 40.64], [-3.74, 8.25, 39.56], [1.05, 4.29, 38.35], [0.45, 2.3, 37.17], [2.85, 3.63, 35.96], [0.45, 2.31, 34.83], [-0.15, 0.33, 33.67], [-3.74, 8.26, 32.53], [1.07, 4.21, 31.34], [0.52, 2.24, 30.14], [2.78, 3.6, 28.5], [0.17, 2.36, 27.9], [-1.35, 9.57, 40.64], [1.05, 10.89, 39.56], [-0.15, 0.32, 38.35], [-0.75, 11.55, 37.17], [-4.34, 6.27, 35.96], [-0.75, 11.56, 34.83], [-1.35, 9.58, 33.67], [1.05, 10.93, 32.52], [-0.11, 0.25, 31.31], [-0.75, 11.56, 30.03], [-4.28, 6.31, 28.5], [-0.75, 11.56, 27.7], [-2.54, 5.61, 40.64], [-0.15, 6.93, 39.56], [-1.35, 9.57, 38.35], [-1.94, 7.59, 37.17], [0.45, 8.92, 35.96], [-1.95, 7.59, 34.83], [-2.54, 5.61, 33.67], [-0.16, 6.96, 32.56], [-1.39, 9.66, 31.31], [-2.01, 7.66, 30.14], [0.53, 8.95, 29.14], [-1.67, 7.55, 27.89], [2.25, 8.25, 40.64], [-1.35, 2.97, 39.56], [-2.55, 5.61, 38.35], [-3.14, 3.62, 37.17], [-0.75, 4.95, 35.96], [-3.15, 3.63, 34.83], [2.25, 8.25, 33.67], [-1.34, 2.95, 32.56], [-2.57, 5.69, 31.34], [-3.14, 3.69, 30.26], [-0.75, 4.96, 29.07], [-3.13, 3.58, 27.88]], "largest_force_eV_per_A": 0.024}, "run_times": ["structure search with the learned potential PET-MAD and D3 (204 atoms): 508 s on 16 vCPUs (AMD EPYC).", "r²SCAN+rVV10 potentials and edges of a bulk crystal in our DFT code (12 atoms): 5 s on 16 vCPUs (AMD EPYC).", "HSE06 band edges of a bulk crystal in our DFT code (12 atoms): 9 s on 16 vCPUs (AMD EPYC).", "r²SCAN+rVV10 relaxation of a slab in our DFT code, 3 runs (60 to 204 atoms): 69 to 512 s each on 16 vCPUs (Intel Xeon).", "r²SCAN+rVV10 single point of a slab in our DFT code, 3 runs (60 to 204 atoms): 37 to 513 s each on 16 vCPUs (Intel Xeon)."]}